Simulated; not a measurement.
{"film": "amorphous In–Ga oxide (In:Ga = 2:1)", "defect": "one H in an oxygen vacancy", "series": "Single H atoms in oxygen vacancies in amorphous In–Ga oxide (In:Ga = 2:1), from site to site", "method": "Plane-wave PAW DFT in our DFT code, at the one k-point (¼, ¼, ¼) and at the film's own fixed lattice. r²SCAN found the structures, with the middle of a smooth cutoff at 330 eV in the searches and then at 540 eV. HSE06, DD-PBE0 and HISS are single points at those structures, at 510 eV. DD-PBE0 has 1/ε∞ = 0.259 of exact exchange, by the film's calculated ε∞, and HISS is a double range-separated hybrid. An even number of electrons was relaxed without spin, and then tested for a lower magnetic state in r²SCAN, but in the hybrids only at saddles with a narrow gap. \"HSE06, relaxed\" is no single point, but has each structure converged again in HSE06. At each charge DFT relaxed starting structures about the site, and for a full shell that stayed there a learned potential proposed more. The lowest form at the site was taken, which needn't be the lowest in the cell. Where hops were searched, it then settled, step by step, into any lower minimum that it reaches with its electrons kept, either over less than 0.2 eV or, if that minimum is no hop away, by a way no higher than its lowest hop. Values are for the settled form unless they say otherwise. Only forms with the H on metal were searched, and a hydroxyl beside trapped electrons may lie lower. Further electrons count as the defect's if a metal within 4.2 Å of the H has a good share of them, so their trap may be a new bond beside it. Some starts at −1 moved metals or an O by 1 to 3 Å to make room for one, and how fast such a form arises is unknown. The learned potential followed up only the first round of those starts, and only where that gave a new or lower form. A hop moves an O or H by over 1.5 Å to another site, or changes what an H is bonded to. It keeps any trapped electrons at every minimum and saddle on its way, and in r²SCAN has a barrier back of at least 0.15 eV. Its barrier is r²SCAN's highest saddle over the start, with no zero-point energy or correction for images. Where it has several, those within 0.1 eV of that one were tested too, and some lower ones, as where its prefactor is large. Its rate adds the waiting time over any of them that lengthens the wait by a quarter or more in some method. An untested one may still be the slowest. A rate is along that one way, and counts no time in any minimum but the start. A hop's end may fall further. A single hop may be undone, so these aren't the activation energies of diffusion. Climbing-image nudged elastic bands (NEBs) ran towards the likeliest neighbouring minima. A saddle was sought at each hump, and any that converged was relaxed down both sides, until saddles, or NEBs with no hump, joined the two ends, or a few rounds had run. The lowest hops found are given, with each sort of end in turn. Rates are from harmonic transition-state theory with quantum modes and no thermal expansion, times Skodje and Truhlar's tunnelling factor for a parabolic barrier. A prefactor is one saddle's rate divided by exp(−barrier/kT), so it includes the zero-point energy, which the barrier leaves out. Every method's rate has r²SCAN's prefactor, in which any other mode within 15 cm⁻¹ of zero counts as 15. The modes are the whole cell's, at the lower cutoff. Structures and charges are r²SCAN's. In, Ga and Zn count as bonded to O within 2.65, 2.35 and 2.5 Å, and to H within 2.45, 2.2 and 2.25. A bond to O is broken or made if it passes that by 0.15 Å on both sides. Coordinates are in Å from the O, the vacant site, the H or the middle of two H.", "film's_making": "The film is modelled by 8 cubic, periodic and stoichiometric cells of 180 atoms, with no surface and no hydrogen of their own. A learned potential cooled each from a melt, at 10 K/ps from 1,900 to 700 K, at no pressure. r²SCAN relaxed the cells to zero pressure, though a cube keeps a shear stress of about 1 GPa, and aged them: it put a vacancy (neutral, and +2) or a proton at each O, or a hydride beside each metal atom, relaxed, undid that and relaxed again, and kept any form that was over 0.04 eV lower with no O–O or metal–metal bond. A wider search can still find lower ones. A sputtered or ALD film isn't made so, and its structure may differ.", "known_errors": "At 34 sites r²SCAN's search was repeated with twice the effort and another seed. Of their 50 lowest barriers, 37 stayed within 0.05 eV. The rest moved by a median of 24%, and three several-fold, mostly as the defect began in another form. At the full cutoff and with opposite finite differences, 12 hops' r²SCAN prefactors moved by 0.08 of a decade (root mean square; 20%), but the harmonic approximation itself wasn't tested. Converged again in cells eight times as large, in r²SCAN at the lower cutoff, 61 barriers moved by 0.10 eV (root mean square; 12% of their mean), and most where the defect rearranges the film widely. Nine more had saddles whose filled level lay over r²SCAN's conduction edge or within 0.3 eV of it, and at least four of those ionised. Even with their electrons kept at the defect, the nine fell by 25% on average (17% in HSE06 at those structures), and two by over 75%. At the same structures, 31 r²SCAN barriers differed in VASP by 0.05 eV (root mean square; 6%). Against the RPA at the same structures, 36 barriers of defects with H were on average 12% lower in r²SCAN, and 7 to 8% in HSE06 and DD-PBE0, while HISS's scattered by 12%. For 24 of bare vacancies, the root mean square difference was 5% in HSE06 and DD-PBE0, 10% in r²SCAN and 14% in HISS.", "lab_check": "We found no measured barrier or rate that is known to be this defect's, so these values are unchecked. Models of films' anneals and transistors' drift that were built on like calculations have missed their tests against measurements.", "cell": {"atoms": "In48 Ga24 O108", "side_Å": 13.25, "film's_density_g/cm³": 6.44}, "site": "cell 1, site 134 (In3Ga), an O that was chosen at random, apart from its cell's others", "charges": [{"charge": "+1", "start": {"vacant_O_site_in_the_perfect_film": {"its_metals_(and_how_many_O_each_has)": "Ga at 1.90 Å (5 O), In at 2.14 Å (6 O), In at 2.20 Å (6 O), In at 2.43 Å (6 O)", "Bader_charge_e": -1.32, "electron's_potential_energy_over_the_mean_at_O_eV": 0.1}, "hydrogen_is": "H on metal", "hydrogen": [{"nearest_O_Å": 2.518, "its_metals": "In at 1.94 Å (5 O), In at 1.94 Å (5 O)", "Bader_charge_e": -0.49}]}, "search": "48 relaxations at neighbouring places, 17 NEBs and 22 saddles", "ionising": "It can give electrons to the conduction band, as it becomes a hydroxyl. In r²SCAN the lowest such way found has its top 1.15 eV over the start. That is only an upper bound, and has no rate, since the band lies well over its true edge at this k-point. That way is lower than any hop that was found at this charge, so in r²SCAN it would probably ionise first.", "hops": [{"hop": "H moves among the metals", "saddles_on_the_way": 2, "H_moves_Å": [4.07], "film's_change": {"furthest_move": "O by 1.99 Å", "move_over_0.5_Å": "4 O", "bonds_broken": "2 In–O", "bonds_made": "1 In–O and 3 Ga–O"}, "saddle": {"its_unstable_mode_moves_most": "H", "hydrogen": [{"nearest_O_Å": 2.181, "its_metals": "Ga at 1.65 Å (4 O), In at 2.03 Å (5 O), Ga at 2.05 Å (5 O)", "Bader_charge_e": -0.48}], "atoms_within_3.5_Å_of_the_moving_H_xyz": "H 0.00 0.00 0.00; Ga 0.99 -0.58 -1.18; In -1.34 1.51 -0.24; Ga -0.34 -1.07 1.71; O -1.30 0.56 1.66; O 0.48 1.24 -1.77; O 0.78 -2.05 0.31; O 1.37 -0.52 2.42; O -1.83 -2.22 -1.31; O 2.82 -0.34 -1.39; O 0.64 -1.87 -2.49; O -1.84 -2.12 1.55; O -2.30 1.12 -2.00; O 2.60 2.04 0.47; In 1.88 1.60 2.41; O -0.50 3.44 -0.29; In 1.47 2.97 -1.11", "imaginary_wavenumber_cm⁻¹": 285}, "end": {"hydrogen_is": "H on metal", "hydrogen": [{"nearest_O_Å": 2.588, "its_metals": "In at 1.85 Å (5 O), In at 1.93 Å (5 O)", "Bader_charge_e": -0.46}]}, "end_over_the_start_eV": {"r²SCAN": 0.24, "HSE06": 0.2, "DD-PBE0": 0.2, "HISS": 0.17, "HSE06, relaxed": 0.2}, "barrier_eV": {"r²SCAN": 1.17, "HSE06": 1.12, "DD-PBE0": 1.12, "HISS": 1.1, "HSE06, relaxed": 1.11}, "barrier's_range_across_methods": {"eV": 0.07, "percent_of_their_mean": 6}, "zero-point_change_eV": 0.01, "rates": {"100 °C": {"prefactor_THz": 8.8, "log10_of_the_rate_per_second": {"r²SCAN": -2.9, "HSE06": -2.2, "DD-PBE0": -2.2, "HISS": -2.0, "HSE06, relaxed": -2.1}, "range_in_decades": 0.9, "H's_rate_over_D's": 1.1}, "250 °C": {"prefactor_THz": 11.0, "log10_of_the_rate_per_second": {"r²SCAN": 1.7, "HSE06": 2.2, "DD-PBE0": 2.2, "HISS": 2.4, "HSE06, relaxed": 2.3}, "range_in_decades": 0.7, "H's_rate_over_D's": 1.2}, "400 °C": {"prefactor_THz": 12.0, "log10_of_the_rate_per_second": {"r²SCAN": 4.3, "HSE06": 4.7, "DD-PBE0": 4.7, "HISS": 4.8, "HSE06, relaxed": 4.7}, "range_in_decades": 0.5, "H's_rate_over_D's": 1.2}}}, {"hop": "H moves among the metals", "saddles_on_the_way": 2, "H_moves_Å": [3.38], "film's_change": {"furthest_move": "O by 1.84 Å", "move_over_0.5_Å": "3 O", "bonds_broken": "2 In–O", "bonds_made": "1 In–O"}, "saddle": {"its_unstable_mode_moves_most": "H", "hydrogen": [{"nearest_O_Å": 2.356, "its_metals": "In at 1.69 Å (4 O)", "Bader_charge_e": -0.28}], "atoms_within_3.5_Å_of_the_moving_H_xyz": "H 0.00 0.00 0.00; In -1.38 0.91 0.30; O 0.95 1.12 -1.84; O 0.26 -2.42 -0.03; O 0.56 0.26 2.37; In 1.56 -1.39 1.44; O -2.47 -1.15 -0.04; O 2.59 -0.85 -0.27; Ga 1.97 -0.40 -1.89; Ga -0.64 1.04 -2.79; O -2.11 1.45 -1.69; O -0.69 2.91 0.84; Ga -1.55 -2.75 0.05; In 1.51 2.98 -0.87", "imaginary_wavenumber_cm⁻¹": 100}, "end": {"hydrogen_is": "H on metal", "hydrogen": [{"nearest_O_Å": 2.202, "its_metals": "In at 1.73 Å (5 O)", "Bader_charge_e": -0.37}]}, "end_over_the_start_eV": {"r²SCAN": 0.84, "HSE06": 0.68, "DD-PBE0": 0.67, "HISS": 0.53, "HSE06, relaxed": 0.67}, "barrier_eV": {"r²SCAN": 1.19, "HSE06": 1.06, "DD-PBE0": 1.05, "HISS": 0.94, "HSE06, relaxed": 1.03}, "barrier's_range_across_methods": {"eV": 0.25, "percent_of_their_mean": 24}, "zero-point_change_eV": 0.04, "other_saddles_that_slow_it": [{"over_r²SCAN's_highest_eV": {"r²SCAN": -0.05, "HSE06": 0.1, "DD-PBE0": 0.11, "HISS": 0.27}, "imaginary_wavenumber_cm⁻¹": 83, "zero-point_change_eV": -0.02, "prefactor_THz": {"100 °C": 54.0, "250 °C": 53.0, "400 °C": 52.0}}], "rates": {"100 °C": {"prefactor_THz": 2.7, "log10_of_the_rate_per_second": {"r²SCAN": -3.7, "HSE06": -2.2, "DD-PBE0": -2.1, "HISS": -2.6, "HSE06, relaxed": -1.8}, "range_in_decades": 1.8, "H's_rate_over_D's": 0.9}, "250 °C": {"prefactor_THz": 3.8, "log10_of_the_rate_per_second": {"r²SCAN": 1.1, "HSE06": 2.2, "DD-PBE0": 2.2, "HISS": 2.0, "HSE06, relaxed": 2.4}, "range_in_decades": 1.3, "H's_rate_over_D's": 0.9}, "400 °C": {"prefactor_THz": 4.5, "log10_of_the_rate_per_second": {"r²SCAN": 3.7, "HSE06": 4.6, "DD-PBE0": 4.6, "HISS": 4.6, "HSE06, relaxed": 4.8}, "range_in_decades": 1.0, "H's_rate_over_D's": 1.0}}, "notes": ["Its rates, and H's over D's (in r²SCAN), count the other saddle given too, while the barrier and the prefactor beside them are those of r²SCAN's highest alone. A height over it is from single points at both saddles, as the search left them, with spin tested only at a narrow gap. Relaxed HSE06 takes HSE06's."]}, {"hop": "from H on metal to a hydroxyl", "saddles_on_the_way": 1, "H_moves_Å": [3.49], "film's_change": {"furthest_move": "O by 0.66 Å", "move_over_0.5_Å": "1 O and 1 In", "bonds_broken": "2 In–O"}, "saddle": {"its_unstable_mode_moves_most": "H", "hydrogen": [{"nearest_O_Å": 1.409, "next_O_Å": 2.72, "between_those_O_Å": 3.71, "nearest_O's_metals": "Ga at 1.83 Å (4 O), In at 2.19 Å (6 O), In at 2.33 Å (5 O)", "its_metals": "In at 1.85 Å (4 O), In at 1.96 Å (5 O)", "Bader_charge_e": -0.11}], "atoms_within_3.5_Å_of_the_moving_H_xyz": "H 0.00 0.00 0.00; O 0.51 -0.73 -1.09; In -1.75 0.50 0.37; In 1.48 1.24 -0.33; O -1.45 -1.04 2.05; Ga 1.13 -2.42 -0.71; O -2.40 -0.55 -1.30; In -0.79 -0.05 -2.71; O 0.33 1.88 -2.12; O 2.59 0.29 1.18; O -2.23 2.42 -0.49", "imaginary_wavenumber_cm⁻¹": 1279}, "end": {"hydrogen_is": "a hydroxyl", "hydrogen": [{"nearest_O_Å": 0.98, "next_O_Å": 1.97, "between_those_O_Å": 2.54, "nearest_O's_metals": "Ga at 1.85 Å (4 O), In at 2.31 Å (6 O)", "Bader_charge_e": 0.6}], "trapped_electrons": {"of_the_highest_filled_level": "In with 3 O has 22% (and gains 0.67 e), In with 4 O has 15% (and gains 0.45 e)", "closest_of_those_metals": "In–In at 2.79 Å, against 3.25 in the perfect film"}}, "end_over_the_start_eV": {"r²SCAN": 0.37, "HSE06": 0.18, "DD-PBE0": 0.19, "HISS": 0.26}, "barrier_eV": {"r²SCAN": 1.75, "HSE06": 1.75, "DD-PBE0": 1.78, "HISS": 1.92, "HSE06, relaxed": 1.75}, "barrier's_range_across_methods": {"eV": 0.17, "percent_of_their_mean": 10}, "zero-point_change_eV": -0.05, "rates": {"100 °C": {"prefactor_THz": 860.0, "log10_of_the_rate_per_second": {"r²SCAN": -8.7, "HSE06": -8.7, "DD-PBE0": -9.0, "HISS": -11.0, "HSE06, relaxed": -8.7}, "range_in_decades": 2.3, "H's_rate_over_D's": 3.5}, "250 °C": {"prefactor_THz": 340.0, "log10_of_the_rate_per_second": {"r²SCAN": -2.3, "HSE06": -2.3, "DD-PBE0": -2.6, "HISS": -3.9, "HSE06, relaxed": -2.3}, "range_in_decades": 1.7, "H's_rate_over_D's": 2.0}, "400 °C": {"prefactor_THz": 250.0, "log10_of_the_rate_per_second": {"r²SCAN": 1.3, "HSE06": 1.3, "DD-PBE0": 1.1, "HISS": 0.0, "HSE06, relaxed": 1.3}, "range_in_decades": 1.3, "H's_rate_over_D's": 1.7}}, "notes": ["At the end, relaxing in HSE06 led to another structure, with a move of 0.6 Å, so that has no value."]}]}], "note_on_the_runs": "A run of rough relaxations has up to four, with the time of all and the steps of the longest.", "run_times": ["rough r²SCAN relaxations of a search, in our DFT code, 14 runs (180 atoms): 499 to 784 s each on 8 vCPUs (AMD EPYC).", "rough r²SCAN bands, with their saddles and descents, in our DFT code, 17 runs (180 atoms): 196 to 2,096 s each on 8 vCPUs (AMD EPYC, Intel Xeon).", "r²SCAN saddle search and single point, in our DFT code, 4 runs (180 atoms): 214 to 473 s each on 8 vCPUs (AMD EPYC).", "single points in HSE06, DD-PBE0, HISS, with the search for lower states, in our DFT code, 6 runs (180 atoms): 38 to 100 s each on one H200.", "HSE06 saddle search and single point, in our DFT code, 3 runs (180 atoms): 29 to 32 s each on one H200.", "r²SCAN relaxation and single point, in our DFT code, 3 runs (180 atoms): 205 to 308 s each on 8 vCPUs (AMD EPYC).", "HSE06 relaxation and single point, in our DFT code, 3 runs (180 atoms): 21 to 24 s each on one H200.", "the whole cell's rough r²SCAN force constants, by finite differences, in our DFT code, 4 runs (180 atoms): 190 to 211 s each on one H200.", "the whole cell's rough r²SCAN force constants, by finite differences, in our DFT code (180 atoms): 237 s on one H100.", "single points in r²SCAN, HSE06, DD-PBE0, HISS, with the search for lower states, in our DFT code, 2 runs (180 atoms): 42 to 63 s each on one H100."]}